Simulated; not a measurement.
{"series": "Clusters of 4 atoms on bare C54-TiSi₂(001)", "what_changes": "the metal", "about": "These values are gathered from the members' own records, and the series may have further members that aren't given here. A pair of members is compared in the methods that have both. The methods disagree on it if two put it in opposite orders, each by more than any stated margin, and it's otherwise too close to tell if one is within that margin. Signs are counted likewise. A percentage is null where the mean size is within the margin. Agreement between methods doesn't show that they're right.", "quantities": [{"quantity": "heaped less flat, for the whole cluster (positive if flat is lower), in eV", "methods_and_checks": ["Slab DFT in our DFT code, on the lowest flat and heaped clusters that a search with learned potentials and DFT found. Each semilocal method relaxed those, and any hybrid's or VASP's values are single points. A positive binding is a gain. One that breaks or much stretches a bond of the slab counts as reacted, and is used only where no other was found, or where most clusters react. A cluster is heaped if an atom sits on top of others, or stands over 1.2 Å above one and clearly further from the slab, so an upright one counts. Any other is called flat, and can be tilted, puckered or even three-dimensional. Either may be a saddle. This method missed our own marks against measurements. In r²SCAN+rVV10, dimers' binding on metals had a median error of 47% (0.09 eV; always guessing the measured median gives 34%), too strong in 6 of 14, with the right sign in 10 of 11 changes over 0.1 eV. Lone atoms' binding, nearly all on metals, had a median error of 26% (0.53 eV; always guessing the measured median gives 15%), too strong in 21 of 26, with the right sign in 48 of 62 changes over 0.1 eV. Whether the flat cluster of six is the lower gave the observed wetting in 50 of 59 pairs, and wrongly said 'wets' in 9 and 'does not wet' in 0, while guessing that metals alone are wetted gets 50. No nitride, silica or passivated face was among these. The search can miss a form's lowest cluster, and the slab, its mesh or a sheet's cell can be too small. A search of twice the effort from another seed, on 25 random pairs whose surface mostly stays intact, ended over 0.1 eV lower for 8 of 129 structures and as much higher for 1 (by at most 1.2 eV, or 11% of that one's binding against free atoms). It found 6 forms that the first hadn't, and missed 3. With a denser mesh (and a metal one layer thicker) or a wider sheet, the binding per atom of 12 clusters of four against free atoms moved by at most 0.09 eV (2%). Heaped less flat moved by at most 0.11 eV (10% of its mean size), but for one case whose new search missed the lowest heap, by 2.0 eV."], "members": [{"member": "Al", "note": "Its own record lists doubts.", "r²SCAN+rVV10": 1.35, "RPBE": 0.99, "PBEsol": 1.3}, {"member": "In", "note": "Its own record lists doubts.", "r²SCAN+rVV10": 0.77, "RPBE": 0.61, "PBEsol": 0.77}, {"member": "Mg", "note": "A reacted structure lies 0.3 eV lower in r²SCAN+rVV10. Its own record lists doubts.", "r²SCAN+rVV10": 1.07, "RPBE": 0.73, "PBEsol": 1.01}, {"member": "Mn", "note": "A reacted structure lies 2.5 eV lower in r²SCAN+rVV10. Its own record lists doubts.", "r²SCAN+rVV10": 1.08, "RPBE": 0.95, "PBEsol": 1.21}, {"member": "Mo", "note": "A reacted structure lies 1.3 eV lower in r²SCAN+rVV10. Its own record lists doubts.", "r²SCAN+rVV10": 2.31, "RPBE": 1.95, "PBEsol": 2.24}, {"member": "Sn", "note": "Its own record lists doubts.", "r²SCAN+rVV10": 1.38, "RPBE": 1.06}], "agreement": {"margin": 0.05, "all methods": {"on_each_member's_sign": {"agree": 6, "disagree": 0}, "on_each_pair's_order": {"agree": 12, "disagree": 0, "too_close_to_tell": 3}}, "RPBE against r²SCAN+rVV10": {"on_each_member's_sign": {"agree": 6, "disagree": 0}, "on_each_pair's_order": {"agree": 12, "disagree": 0, "too_close_to_tell": 3}, "mean_difference": -0.278, "mean_absolute_difference_as_percent_of_the_mean_size": 21.0, "mean_absolute_difference_in_changes_between_members_as_percent_of_their_mean_size": 19.9}, "PBEsol against r²SCAN+rVV10": {"on_each_member's_sign": {"agree": 5, "disagree": 0}, "on_each_pair's_order": {"agree": 9, "disagree": 0, "too_close_to_tell": 1}, "mean_difference": -0.01, "mean_absolute_difference_as_percent_of_the_mean_size": 4.7, "mean_absolute_difference_in_changes_between_members_as_percent_of_their_mean_size": 13.7}}}, {"quantity": "binding per atom, against lone adatoms, in eV", "methods_and_checks": ["Slab DFT in our DFT code, on the lowest flat and heaped clusters that a search with learned potentials and DFT found. Each semilocal method relaxed those, and any hybrid's or VASP's values are single points. A positive binding is a gain. One that breaks or much stretches a bond of the slab counts as reacted, and is used only where no other was found, or where most clusters react. A cluster is heaped if an atom sits on top of others, or stands over 1.2 Å above one and clearly further from the slab, so an upright one counts. Any other is called flat, and can be tilted, puckered or even three-dimensional. Either may be a saddle. This method missed our own marks against measurements. In r²SCAN+rVV10, dimers' binding on metals had a median error of 47% (0.09 eV; always guessing the measured median gives 34%), too strong in 6 of 14, with the right sign in 10 of 11 changes over 0.1 eV. Lone atoms' binding, nearly all on metals, had a median error of 26% (0.53 eV; always guessing the measured median gives 15%), too strong in 21 of 26, with the right sign in 48 of 62 changes over 0.1 eV. Whether the flat cluster of six is the lower gave the observed wetting in 50 of 59 pairs, and wrongly said 'wets' in 9 and 'does not wet' in 0, while guessing that metals alone are wetted gets 50. No nitride, silica or passivated face was among these. The search can miss a form's lowest cluster, and the slab, its mesh or a sheet's cell can be too small. A search of twice the effort from another seed, on 25 random pairs whose surface mostly stays intact, ended over 0.1 eV lower for 8 of 129 structures and as much higher for 1 (by at most 1.2 eV, or 11% of that one's binding against free atoms). It found 6 forms that the first hadn't, and missed 3. With a denser mesh (and a metal one layer thicker) or a wider sheet, the binding per atom of 12 clusters of four against free atoms moved by at most 0.09 eV (2%). Heaped less flat moved by at most 0.11 eV (10% of its mean size), but for one case whose new search missed the lowest heap, by 2.0 eV."], "members": [{"member": "Al", "note": "Its own record lists doubts.", "r²SCAN+rVV10": 0.42, "RPBE": 0.39, "PBEsol": 0.44}, {"member": "In", "note": "Its own record lists doubts.", "r²SCAN+rVV10": 0.25, "RPBE": 0.16, "PBEsol": 0.26}, {"member": "Mg", "note": "A reacted structure lies 0.3 eV lower in r²SCAN+rVV10. Its own record lists doubts.", "r²SCAN+rVV10": 0.44, "RPBE": 0.45, "PBEsol": 0.45}, {"member": "Mn", "note": "A reacted structure lies 2.5 eV lower in r²SCAN+rVV10. Its own record lists doubts.", "r²SCAN+rVV10": 0.49, "RPBE": 0.5, "PBEsol": 0.61}, {"member": "Mo", "note": "A reacted structure lies 1.3 eV lower in r²SCAN+rVV10. Its own record lists doubts.", "r²SCAN+rVV10": 0.86, "RPBE": 0.78, "PBEsol": 0.88}, {"member": "Re", "note": "A reacted structure lies 2.7 eV lower in r²SCAN+rVV10. Its own record lists doubts.", "r²SCAN+rVV10": 0.93, "RPBE": 0.85}, {"member": "Sn", "note": "Its own record lists doubts.", "r²SCAN+rVV10": -0.13, "RPBE": -0.1, "PBEsol": -0.07}, {"member": "W", "note": "A reacted structure lies 3.6 eV lower in r²SCAN+rVV10. Its own record lists doubts.", "r²SCAN+rVV10": 1.38, "RPBE": 1.28, "PBEsol": 1.37}], "agreement": {"margin": 0.04, "all methods": {"on_each_member's_sign": {"agree": 8, "disagree": 0}, "on_each_pair's_order": {"agree": 27, "disagree": 0, "too_close_to_tell": 1}}, "RPBE against r²SCAN+rVV10": {"on_each_member's_sign": {"agree": 8, "disagree": 0}, "on_each_pair's_order": {"agree": 27, "disagree": 0, "too_close_to_tell": 1}, "mean_difference": -0.0412, "mean_absolute_difference_as_percent_of_the_mean_size": 8.8, "mean_absolute_difference_in_changes_between_members_as_percent_of_their_mean_size": 11.3}, "PBEsol against r²SCAN+rVV10": {"on_each_member's_sign": {"agree": 7, "disagree": 0}, "on_each_pair's_order": {"agree": 20, "disagree": 0, "too_close_to_tell": 1}, "mean_difference": 0.0329, "mean_absolute_difference_as_percent_of_the_mean_size": 6.3, "mean_absolute_difference_in_changes_between_members_as_percent_of_their_mean_size": 8.6}}}, {"quantity": "energy per atom over the bulk metal, in eV", "methods_and_checks": ["Slab DFT in our DFT code, on the lowest flat and heaped clusters that a search with learned potentials and DFT found. Each semilocal method relaxed those, and any hybrid's or VASP's values are single points. A positive binding is a gain. One that breaks or much stretches a bond of the slab counts as reacted, and is used only where no other was found, or where most clusters react. A cluster is heaped if an atom sits on top of others, or stands over 1.2 Å above one and clearly further from the slab, so an upright one counts. Any other is called flat, and can be tilted, puckered or even three-dimensional. Either may be a saddle. This method missed our own marks against measurements. In r²SCAN+rVV10, dimers' binding on metals had a median error of 47% (0.09 eV; always guessing the measured median gives 34%), too strong in 6 of 14, with the right sign in 10 of 11 changes over 0.1 eV. Lone atoms' binding, nearly all on metals, had a median error of 26% (0.53 eV; always guessing the measured median gives 15%), too strong in 21 of 26, with the right sign in 48 of 62 changes over 0.1 eV. Whether the flat cluster of six is the lower gave the observed wetting in 50 of 59 pairs, and wrongly said 'wets' in 9 and 'does not wet' in 0, while guessing that metals alone are wetted gets 50. No nitride, silica or passivated face was among these. The search can miss a form's lowest cluster, and the slab, its mesh or a sheet's cell can be too small. A search of twice the effort from another seed, on 25 random pairs whose surface mostly stays intact, ended over 0.1 eV lower for 8 of 129 structures and as much higher for 1 (by at most 1.2 eV, or 11% of that one's binding against free atoms). It found 6 forms that the first hadn't, and missed 3. With a denser mesh (and a metal one layer thicker) or a wider sheet, the binding per atom of 12 clusters of four against free atoms moved by at most 0.09 eV (2%). Heaped less flat moved by at most 0.11 eV (10% of its mean size), but for one case whose new search missed the lowest heap, by 2.0 eV."], "members": [{"member": "Al", "note": "Its own record lists doubts.", "r²SCAN+rVV10": -0.04, "RPBE": 0.02, "PBEsol": -0.02}, {"member": "Mg", "note": "A reacted structure lies 0.3 eV lower in r²SCAN+rVV10. Its own record lists doubts.", "r²SCAN+rVV10": 0.13, "RPBE": 0.19, "PBEsol": 0.09}, {"member": "Mo", "note": "A reacted structure lies 1.3 eV lower in r²SCAN+rVV10. Its own record lists doubts.", "r²SCAN+rVV10": 1.26, "RPBE": 1.06, "PBEsol": 1.21}, {"member": "Re", "note": "A reacted structure lies 2.7 eV lower in r²SCAN+rVV10. Its own record lists doubts.", "r²SCAN+rVV10": 1.42, "RPBE": 1.2, "PBEsol": 1.39}, {"member": "W", "note": "A reacted structure lies 3.6 eV lower in r²SCAN+rVV10. Its own record lists doubts.", "r²SCAN+rVV10": 1.89, "RPBE": 1.62, "PBEsol": 1.76}], "agreement": {"margin": 0.04, "all methods": {"on_each_member's_sign": {"agree": 4, "disagree": 0, "too_close_to_tell": 1}, "on_each_pair's_order": {"agree": 10, "disagree": 0}}, "RPBE against r²SCAN+rVV10": {"on_each_member's_sign": {"agree": 4, "disagree": 0, "too_close_to_tell": 1}, "on_each_pair's_order": {"agree": 10, "disagree": 0}, "mean_difference": -0.114, "mean_absolute_difference_as_percent_of_the_mean_size": 17.1, "mean_absolute_difference_in_changes_between_members_as_percent_of_their_mean_size": 18.3}, "PBEsol against r²SCAN+rVV10": {"on_each_member's_sign": {"agree": 4, "disagree": 0, "too_close_to_tell": 1}, "on_each_pair's_order": {"agree": 10, "disagree": 0}, "mean_difference": -0.046, "mean_absolute_difference_as_percent_of_the_mean_size": 5.7, "mean_absolute_difference_in_changes_between_members_as_percent_of_their_mean_size": 6.2}}}]}